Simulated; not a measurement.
{"material": "Fd-3m LaRh₂(111) on P-3m1 GeSb₄Te₇(0001)", "family": "metals on semiconductors and insulators", "design": {"substrate": "GeSb4Te7", "film": "LaRh2", "fit": 1}, "method": "Our DFT code. r²SCAN+rVV10 with PAW at 480 eV and a dipole correction, on two stoichiometric slabs that meet at one interface, in vacuum. A metal's slab is about 12 Å thick, and another's about 18 to 22 Å, or less in the densest crystals. The learned potential PET-MAD, with D3, thins the strained film, relaxes each slab's far face, and searches the placings of a few stored endings. It moves a magnetic metal, and some other magnets, only as a whole, and those thin as a usual metal does. For up to three pairs of endings, DFT then relaxes up to 6 Å on each side of the interface, with the rest of the film rigid, and the same atoms of each slab alone. The values are those of the pair with the highest work of separation less the cost of its two cuts, which is the potential's less what the bare slabs gain in DFT. Band edges are the unstrained bulk crystals' in HSE06, plus spin–orbit shifts from r²SCAN in VASP where an element is as heavy as Cu (in a magnet, only with Se, Br, Te or I). They are lined up by the atoms' potentials in each slab's middle, and followed to the interface along any field there. Where a metal's carriers enter r²SCAN's own bands, they are read just behind the relaxed atoms. The crystals were relaxed once beforehand in VASP's r²SCAN+rVV10, and PET-MAD ranked their faces.", "check_against_measurements": {"summary": "The barriers were compared with published measurements on 249 pairs, whatever face was measured and with a pair's two barriers related by its measured gap, and were 0.45 eV off for electrons and 0.53 for holes (root mean square), with the largest misses on wide gaps. Their differences between two substrates under one metal beat predicting none, though for electrons only narrowly without the gaps of over 5 eV, but those between two metals on one substrate didn't: they were 0.44 eV off against 0.38, though 70% of those measured at 0.2 eV or more had the right sign. The works were compared with those of 62 pairs, mostly from liquid drops on ceramics or glass and then raised by 28% (the median by which the solid metals' calculated surface energies exceed their liquids' measured surface tensions), and were 0.76 J/m² too high on average, most of all on nitrides, SiC and diamond, and their differences were worse than predicting none (1.04 against 0.54 J/m²). The dipole is unchecked. Where two metals' barriers were calculated to differ by 0.65 eV or more, the measured difference was typically a third of that, so a ranking of metals is the calculation's, and may not hold in real contacts. The 25 electron barriers that were calculated at 0.6 eV or less, with 1.5 eV or more for holes, were 0.5 eV too low on average. About a fifth of the library was added after this comparison: most of its magnets, ordered alloys and semimetals, every crystal of over 24 atoms, and those with Pr, Nd or a noble gas. Eleven electron barriers with those metals, seven of them Cr's, were then 0.77 eV off, or 0.43 without Cr on BN, which was 2.2 eV too low. Three more were stopped unfinished.", "properties": {"electron barrier": {"bar": "missed, with an error in a change of substrate of 0.63 eV, against a bar of 0.40 and 1.31 for predicting no change", "least_change_taken_as_resolved": "0.65 eV"}, "hole barrier": {"bar": "missed, with an error in a change of substrate of 0.80 eV, against a bar of 0.40 and 1.71 for predicting no change", "least_change_taken_as_resolved": "0.8 eV"}}, "failed": {"a barrier's change between two metals on one substrate": "an error of 0.44 eV, against a bar of 0.40 and 0.38 for predicting no change", "work of separation": "an error in a change of 1.04 J/m², against a bar of 0.45 and 0.54 for predicting no change"}}, "known_limit": "Against measurements of liquid metals on crystals with a gap, this method's works of separation did worse than predicting no change. They are those of ideal, clean faces, and can be many times the measured ones, above all on diamond, SiC and nitrides.", "no_result": "The band edges of bulk GeSb₄Te₇ couldn't be calculated, so no DFT was run on the interface. The electrons did not reach self-consistency.", "run_times": ["r²SCAN+rVV10 potentials and edges of a bulk crystal in our DFT code (12 atoms): 17 s on 16 vCPUs (AMD EPYC).", "HSE06 band edges of a bulk crystal in our DFT code (12 atoms): 36 s on 16 vCPUs (AMD EPYC).", "a step, with no result: 393 s on 16 vCPUs (AMD EPYC).", "structure search with the learned potential PET-MAD and D3 (156 atoms): 581 s on 16 vCPUs (AMD EPYC)."]}